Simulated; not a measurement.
{"property": "how strain changes a point defect's energies", "host": "polar orthorhombic HfO2", "formula": "HfO2", "defect": "Y on a site of Hf", "symbol": "Y_Hf", "method": "Plane-wave PAW DFT, in a supercell of 144 sites with one k-point away from Γ, Gaussian smearing of 0.01 eV and no symmetry, at 0 K and without vibrations, dispersion or spin–orbit coupling. Each charge starts from its own lowest site, structure and spin, which a search of many sites, rebonded shapes and random moves had found in r²SCAN and HSE06, without strain and with an older build. HSE06 relaxed the atoms to 0.005 eV/Å without strain, and to 0.01 at each strain of the series. DD-r²SCAN and r²SCAN each moved the atoms again, without strain. Each method has its own lattice and elastic constants, and its cutoff's middle is 510 eV in HSE06, 570 eV in DD-r²SCAN and 570 eV in r²SCAN. DD-r²SCAN is a dielectric-dependent global hybrid on r²SCAN, whose 21.2% of exact exchange is the inverse of r²SCAN's optical permittivity. Each relaxed cell was searched for lower electronic states. A strained one starts from the unstrained structure and magnetic order, so another form may come lower under strain. Dipoles come from the stress less the perfect supercell's, averaged over the defect's own symmetry. Charged formation energies have Kumagai and Oba's correction, with r²SCAN's static permittivity and its slope in the strain. Their dipoles take the band edge's own slope, in place of the program's estimated offset.", "known_error": "Against measurements, and as a share of their mean size, HSE06 missed the volumes of 12 dopants in Si, Ge, GaAs and diamond by 20% on average, the pressure shifts of 16 levels in Si, Ge, GaAs and InP by 19%, and the traceless dipoles of 6 defects in Si and diamond by 26%, with every clear sign right. Most of those levels' shifts are largely the band's own. No other host was checked, and so no oxide or nitride.", "definitions": "Strain and stress are positive in tension. The conventional cell's a lies along x and its b in the plane of x and y, and tensors are listed as xx, yy, zz, yz, xz and xy. The elastic dipole is minus the formation energy's slope in the strain, with the atoms' chemical potentials fixed. The relaxation volume is that energy's slope in the pressure, where 1 Å³ is 6.24 meV/GPa. It's the crystal's change of volume at a fixed number of sites. An atom's listed neighbours are only its nearest, and may leave out bonds that are over about a tenth longer. A charged defect's values depend on where its electrons go, and have the Fermi level tied to the valence band's top unless they name the conduction band. Where a strain splits either edge, dipoles and slopes take its mean, while the series takes the highest valence state and the lowest conduction one. Under biaxial strain the crystal is a film on the named plane with a free face, and under uniaxial stress a bar along the named direction with free sides, both by linear elasticity. The values hold only for the printed form and its copies under the host's symmetry. Any form on an unlike site or along an unlike bond wasn't strained, though it can lie close in energy and have slopes of the other sign.", "notes": ["By the search it can also take the charge 0 and +1, at which it wasn't strained."], "host_crystal": {"space_group": "Pca2_1", "a_b_c_Å": {"HSE06": [5.245, 5.034, 5.061], "DD-r²SCAN": [5.226, 5.017, 5.043], "r²SCAN": [5.246, 5.03, 5.059]}, "volume_per_atom_Å3": {"HSE06": 11.14, "DD-r²SCAN": 11.02, "r²SCAN": 11.12}, "bulk_modulus_GPa": {"HSE06": 222, "DD-r²SCAN": 235, "r²SCAN": 223}, "elastic_constants_in_HSE06_GPa": {"C11": 384, "C12": 146, "C13": 108, "C22": 425, "C23": 134, "C33": 416, "C44": 100, "C55": 93, "C66": 137}, "band_gap_eV": {"HSE06": 6.09, "DD-r²SCAN": 6.9, "r²SCAN": 4.94}, "gap_under_pressure_meV_per_GPa": {"HSE06": 8.8, "DD-r²SCAN": 11.3, "r²SCAN": 11.1}, "dipole_to_add_per_unit_charge_for_the_conduction_band_in_HSE06_eV": [-0.1, 2.9, 3.4, 0.0, 0.0, 0.0]}, "states": [{"charge": -1, "net_spin_μB": 0, "structure_in_HSE06": {"point_group_within_0.1_Å": "1", "in_words": "One Y has 7 O at 2.15 to 2.35 Å, and lies on a site of Hf, which in the perfect crystal has 7 neighbours at a mean 2.15 Å.", "nearest_atoms_Å": ["Y 0.00 0.00 0.00", "O 0.89 1.78 -0.81", "O 1.43 -1.08 1.30", "O -1.85 1.02 -0.81", "O -0.61 0.99 1.95", "O -1.16 -1.46 -1.33", "O -1.30 -1.43 1.30", "O 1.61 -1.08 -1.32"]}, "Bader_charges_and_volumes_in_HSE06": "Y +2.27 e and 11.4 Å³; the perfect host's Hf +2.78 e and 9.7 Å³; the perfect host's O -1.39 e and 11.9 Å³", "elastic_dipole_eV": {"HSE06": [7.0, 12.3, 10.9, -1.6, -0.6, -0.1], "DD-r²SCAN": [7.9, 13.2, 11.6, -1.6, -0.7, -0.1], "r²SCAN": [7.5, 12.5, 11.2, -1.6, -0.6, -0.1]}, "relaxation_volume_Å3": {"HSE06": 7.1, "DD-r²SCAN": 7.3, "r²SCAN": 7.4}, "relaxation_volume_with_the_Fermi_level_at_the_conduction_band_Å3": {"HSE06": 5.7, "DD-r²SCAN": 5.5, "r²SCAN": 5.6}, "slopes_of_the_formation_energy": {"meV_per_%_of_biaxial_strain": {"(0 0 1)": {"HSE06": -129, "DD-r²SCAN": -142, "r²SCAN": -133}}, "meV_per_%_of_strain_under_uniaxial_stress": {"[1 0 0]": {"HSE06": -16, "DD-r²SCAN": -19, "r²SCAN": -18}}}}], "agreement_of_the_methods": "Each of the defect's volumes and slopes has 3 methods. Of the 4 that aren't close to zero, they agree on every sign, and their range is a median 6% of the largest size.", "series_in_HSE06": {"hydrostatic_pressure": {"volume_change_%": [-1.5, 0.0, 1.5], "pressure_GPa": [3.48, 0.0, -3.15], "band_gap_eV": [6.121, 6.085, 6.062], "charge_-1": {"change_in_formation_energy_meV": [153, 0, -143], "mean_distance_from_Y_to_its_7_nearest_O_Å": [2.254, 2.267, 2.28]}}, "biaxial_strain_on_(0 0 1)": {"strain_%": [-2.0, -1.0, 0.0, 1.0, 2.0], "stress_GPa": [-10.51, -5.04, 0.0, 4.52, 8.34], "volume_change_per_unit_strain": 1.42, "band_gap_eV": [6.093, 6.098, 6.085, 6.081, 6.102], "rise_of_the_valence_top_beyond_its_mean_slope_meV": [17, -2, 0, -3, -18], "charge_-1": {"change_in_formation_energy_meV": [245, 133, 0, -124, -229], "mean_distance_from_Y_to_its_7_nearest_O_Å": [2.244, 2.255, 2.267, 2.279, 2.291]}}, "uniaxial_stress_along_[1 0 0]": {"strain_%": [-1.0, 0.0, 1.0], "stress_GPa": [-3.36, 0.0, 3.11], "volume_change_per_unit_strain": 0.54, "band_gap_eV": [6.071, 6.085, 6.102], "charge_-1": {"change_in_formation_energy_meV": [16, 0, -13], "mean_distance_from_Y_to_its_7_nearest_O_Å": [2.263, 2.267, 2.271]}}}, "run_times": ["HSE06 relaxation and search for lower states of the perfect supercell, in the DFT code (144 atoms): 43 s on one H200.", "HSE06 relaxation and search for lower states, in the DFT code (144 atoms): 41 s on one H200.", "HSE06 relaxations and searches for lower states under strain of the perfect supercell, in the DFT code, 3 runs (144 atoms): 71 to 142 s each on one H200.", "HSE06 relaxations and searches for lower states under strain, in the DFT code (144 atoms): 269 s on one H200.", "DD-r²SCAN relaxation and search for lower states of the perfect supercell, in the DFT code (144 atoms): 57 s on one H100.", "DD-r²SCAN relaxation and search for lower states, in the DFT code (144 atoms): 69 s on one H200.", "r²SCAN relaxation and search for lower states of the perfect supercell, in the DFT code (144 atoms): 171 s on 16 vCPUs (AMD EPYC).", "r²SCAN relaxation and search for lower states, in the DFT code (144 atoms): 176 s on 16 vCPUs (AMD EPYC)."]}